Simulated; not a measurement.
{"material": "P-3m1 NiTe₂(0001) on P-3c1 Mg₄Ta₂O₉(0001)", "family": "metals on semiconductors and insulators", "design": {"substrate": "Mg4Ta2O9", "film": "NiTe2", "fit": 1}, "method": "One abrupt interface between two stoichiometric slabs in vacuum, at 0 K, with the film strained to the substrate. Indices are on the axes of each space group's standard setting. Each crystal was relaxed beforehand in r²SCAN+rVV10 in VASP. The learned potential PET-MAD ranked its faces and endings, and with D3 chose the arrangement, and but for magnetic metals and some other magnets set the film's thinning and inner displacements and each slab's far face, which DFT holds as they are. r²SCAN+rVV10 in our DFT code (PAW, 480 eV, dipole correction) relaxed up to 6 Å on each side of the interface, and the same atoms of each slab alone, for up to three pairs of endings. The values are those of the pair with the highest work of separation less the cost of its two cuts, which is the potential's less what the bare slabs gain in DFT. Band edges are those of the unstrained bulk crystals in HSE06, plus any spin–orbit shift from r²SCAN in VASP, lined up by the atoms' potentials in each slab's middle, and followed to the interface along any field there.", "check_against_measurements": {"summary": "The barriers were compared with published measurements on 249 pairs, whatever face was measured and with a pair's two barriers related by its measured gap, and were 0.45 eV off for electrons and 0.53 for holes (root mean square), with the largest misses on wide gaps. Their differences between two substrates under one metal beat predicting none, though for electrons only narrowly without the gaps of over 5 eV, but those between two metals on one substrate didn't: they were 0.44 eV off against 0.38, though 70% of those measured at 0.2 eV or more had the right sign. The works were compared with those of 62 pairs, mostly from liquid drops on ceramics or glass and then raised by 28% (the median by which the solid metals' calculated surface energies exceed their liquids' measured surface tensions), and were 0.76 J/m² too high on average, most of all on nitrides, SiC and diamond, and their differences were worse than predicting none (1.04 against 0.54 J/m²). The dipole is unchecked. Where two metals' barriers were calculated to differ by 0.65 eV or more, the measured difference was typically a third of that, so a ranking of metals is the calculation's, and may not hold in real contacts. The 25 electron barriers that were calculated at 0.6 eV or less, with 1.5 eV or more for holes, were 0.5 eV too low on average. About a fifth of the library was added after this comparison: most of its magnets, ordered alloys and semimetals, every crystal of over 24 atoms, and those with Pr, Nd or a noble gas. Eleven electron barriers with those metals, seven of them Cr's, were then 0.77 eV off, or 0.43 without Cr on BN, which was 2.2 eV too low. Three more were stopped unfinished.", "properties": {"electron barrier": {"bar": "missed, with an error in a change of substrate of 0.63 eV, against a bar of 0.40 and 1.31 for predicting no change", "least_change_taken_as_resolved": "0.65 eV"}, "hole barrier": {"bar": "missed, with an error in a change of substrate of 0.80 eV, against a bar of 0.40 and 1.71 for predicting no change", "least_change_taken_as_resolved": "0.8 eV"}}, "failed": {"a barrier's change between two metals on one substrate": "an error of 0.44 eV, against a bar of 0.40 and 0.38 for predicting no change", "work of separation": "an error in a change of 1.04 J/m², against a bar of 0.45 and 0.54 for predicting no change"}}, "known_limit": "Against measurements of liquid metals on crystals with a gap, this method's works of separation did worse than predicting no change. They are those of ideal, clean faces, and can be many times the measured ones, above all on diamond, SiC and nitrides.", "warnings": ["Only those faces of Mg₄Ta₂O₉ that have small cells were tried, so it may have one of lower energy.", "Nothing tests how far the two crystals would react in time, or whether this interface could be grown. Other faces, endings or oxygen contents can give very different values."], "substrate": {"formula": "Mg4Ta2O9", "space_group": "P-3c1", "lattice_lengths_A": [5.135, 5.135, 13.96], "face": "(0001)", "cells_in_the_ending": 1, "outer_planes_before_relaxing": "Mg, O₃ at 1.0 Å, Ta at 1.8 Å, Mg at 2.4 Å", "on_the_relaxed_bare_face": "each element's outermost atom lies at a depth of 0.0 Å for Mg, 0.3 Å for O and 1.2 Å for Ta", "hse06_gap_eV": 5.89, "r2scan_rvv10_gap_without_spin_orbit_coupling_eV": 4.82, "spin_orbit_coupling_included": true, "bare_ionisation_energy_eV": 6.44, "bare_electron_affinity_eV": 0.55}, "film": {"formula": "NiTe2", "space_group": "P-3m1", "lattice_lengths_A": [3.849, 3.849, 5.288], "face": "(0001)", "cells_in_the_ending": 1, "outer_planes_before_relaxing": "Te, Ni at 1.3 Å, Te at 2.6 Å", "on_the_relaxed_bare_face": "each element's outermost atom lies at a depth of 0.0 Å for Te and 1.3 Å for Ni", "note": "The lattice lengths are the unstrained crystal's, and the bare levels the strained film's.", "bare_work_function_eV": 4.69}, "fit": "7 cells of NiTe₂(0001) on 4 of Mg₄Ta₂O₉(0001), with [41-50] along [11-20], in 91.4 Å² and 243 atoms; the film is strained by +0.9% and +0.9% in the plane and −1.1% along its normal", "values": {"electron_barrier_eV": 3.98, "hole_barrier_eV": 1.91, "work_of_separation_J_per_m2": 0.42, "shortest_distance_across_A": 2.98, "interface_dipole_eV": 0.16}, "standard_errors": {}, "definitions": {"electron_barrier_eV": "The substrate's conduction edge less the Fermi level.", "hole_barrier_eV": "The Fermi level less the substrate's valence edge.", "work_of_separation_J_per_m2": "The energy to part the interface into two relaxed slabs, with the film still strained.", "shortest_distance_across_A": "The shortest distance between an atom of the substrate and one of the film.", "interface_dipole_eV": "How far joining raises the film's levels against the substrate's, from where a common vacuum level puts them."}, "search": ["the learned potential PET-MAD, with D3's dispersion, relaxed 32 placings, and has a work of separation of 0.57 J/m² for this one", "Mg₄Ta₂O₉ ends, before relaxing and in one cell of its face, in Mg, O₃ at 1.0 Å, Ta at 1.8 Å, Mg at 2.4 Å", "NiTe₂ ends, before relaxing and in one cell of its face, in Te, Ni at 1.3 Å, Te at 2.6 Å"], "other_endings": [], "bonding": "shortest distance across 2.98 Å (Te–Mg, the film's atom first); contacts within 1.17 times their covalent radii and 0.7 Å of both atoms' shortest: Te–Mg 3.3 per nm² at 2.98–3.06 Å", "structure": {"cell_A": [[10.271, 0.0, 0.0], [-5.135, 8.895, 0.0], [0.0, 0.0, 50.4]], "symbols": "Mg O O O Ta Mg O O O Mg Ta O O O Mg Mg O O O Ta Mg O O O Mg Ta O O O Mg Mg O O O Ta Mg O O O Mg Ta O O O Mg Mg O O O Ta Mg O O O Mg Ta O O O Mg Mg O O O Ta Mg O O O Mg Ta O O O Mg Mg O O O Ta Mg O O O Mg Ta O O O Mg Mg O O O Ta Mg O O O Mg Ta O O O Mg Mg O O O Ta Mg O O O Mg Ta O O O Mg Mg O O O Ta Mg O O O Mg Ta O O O Mg Mg O O O Ta Mg O O O Mg Ta O O O Mg Mg O O O Ta Mg O O O Mg Ta O O O Mg Mg O O O Ta Mg O O O Mg Ta O O O Mg Te Ni Te Te Ni Te Te Ni Te Te Ni Te Te Ni Te Te Ni Te Te Ni Te Te Ni Te Te Ni Te Te Ni Te Te Ni Te Te Ni Te Te Ni Te Te Ni Te Te Ni Te Te Ni Te Te Ni Te Te Ni Te Te Ni Te Te Ni Te Te Ni Te", "substrate_atoms": 180, "positions_from_the_learned_potential_A": [[-0.0, 2.96, 7.51], [4.19, 1.39, 7.9], [1.68, 0.12, 7.9], [1.84, 2.93, 7.9], [5.13, 8.89, 8.73], [2.57, 1.48, 9.26], [8.45, 3.15, 10.22], [0.75, 1.3, 10.21], [-1.5, 8.89, 10.21], [-0.0, 2.96, 11.08], [-5.13, 8.89, 11.71], [1.6, 3.02, 12.53], [-0.85, 4.32, 12.53], [-0.75, 1.55, 12.53], [2.57, 1.48, 13.48], [0.0, 2.96, 13.93], [0.97, 1.42, 14.89], [3.42, 0.13, 14.89], [3.32, 2.9, 14.89], [0.0, 0.0, 15.7], [2.57, 1.48, 16.36], [-0.74, 1.29, 17.2], [1.82, 3.16, 17.2], [1.49, 0.0, 17.2], [0.0, 2.96, 18.03], [0.0, 0.0, 18.7], [-1.6, 3.02, 19.51], [0.85, 4.32, 19.51], [0.75, 1.55, 19.51], [2.57, 1.48, 20.46], [0.0, 2.96, 20.91], [4.17, 1.42, 21.87], [1.72, 0.13, 21.87], [1.82, 2.9, 21.87], [0.0, 0.0, 22.7], [2.57, 1.48, 23.34], [-1.82, 3.16, 24.16], [0.74, 1.3, 24.16], [-1.5, 8.88, 24.18], [0.0, 2.97, 25.14], [-5.12, 8.88, 25.67], [1.63, 3.05, 26.44], [-0.88, 4.34, 26.44], [-0.74, 1.51, 26.45], [2.55, 1.51, 27.07], [-2.57, 7.41, 7.51], [1.62, 5.83, 7.9], [-0.89, 4.57, 7.9], [-0.73, 7.37, 7.9], [7.7, 4.44, 8.73], [-0.0, 5.93, 9.26], [5.88, 7.6, 10.22], [-1.82, 5.75, 10.21], [1.07, 4.44, 10.21], [-2.57, 7.41, 11.08], [-2.57, 4.45, 11.71], [-0.97, 7.47, 12.53], [-3.42, 8.77, 12.53], [-3.32, 6.0, 12.53], [0.0, 5.93, 13.48], [-2.57, 7.41, 13.93], [-1.6, 5.87, 14.89], [0.85, 4.57, 14.89], [0.75, 7.34, 14.89], [-2.57, 4.45, 15.7], [0.0, 5.93, 16.36], [-3.31, 5.73, 17.2], [-0.74, 7.61, 17.2], [-1.08, 4.45, 17.2], [-2.57, 7.41, 18.03], [-2.57, 4.45, 18.7], [-4.17, 7.47, 19.51], [-1.72, 8.77, 19.51], [-1.82, 6.0, 19.51], [0.0, 5.93, 20.46], [-2.57, 7.41, 20.91], [1.6, 5.87, 21.87], [-0.85, 4.57, 21.87], [-0.75, 7.34, 21.87], [7.7, 4.44, 22.7], [-0.0, 5.93, 23.34], [-4.37, 7.6, 24.17], [-1.84, 5.76, 24.17], [1.07, 4.44, 24.16], [-2.57, 7.41, 25.17], [7.69, 4.45, 25.67], [-0.92, 7.48, 26.5], [-3.43, 8.81, 26.48], [-3.34, 5.95, 26.51], [-0.02, 5.91, 27.08], [5.13, 2.96, 7.51], [9.32, 1.39, 7.9], [6.81, 0.12, 7.9], [6.97, 2.93, 7.9], [-0.0, 8.89, 8.73], [7.7, 1.48, 9.26], [3.32, 3.15, 10.22], [5.88, 1.3, 10.21], [3.64, 8.89, 10.21], [5.13, 2.96, 11.08], [0.0, 8.89, 11.71], [6.73, 3.02, 12.53], [4.28, 4.32, 12.53], [4.39, 1.55, 12.53], [7.7, 1.48, 13.48], [5.14, 2.96, 13.93], [6.1, 1.42, 14.89], [8.55, 0.13, 14.89], [8.45, 2.9, 14.89], [5.14, 0.0, 15.7], [7.7, 1.48, 16.36], [4.39, 1.29, 17.2], [6.96, 3.16, 17.2], [6.62, 0.0, 17.2], [5.14, 2.96, 18.03], [5.14, 0.0, 18.7], [3.54, 3.02, 19.51], [5.99, 4.32, 19.51], [5.88, 1.55, 19.51], [7.7, 1.48, 20.46], [5.14, 2.96, 20.91], [9.3, 1.42, 21.87], [6.85, 0.13, 21.87], [6.95, 2.9, 21.87], [0.0, 8.89, 22.7], [7.7, 1.48, 23.34], [3.33, 3.17, 24.17], [5.87, 1.31, 24.18], [3.64, 8.87, 24.17], [5.13, 2.97, 25.18], [5.13, 0.0, 25.69], [6.77, 3.03, 26.5], [4.25, 4.38, 26.51], [4.37, 1.51, 26.5], [7.73, 1.48, 27.05], [2.57, 7.41, 7.51], [6.76, 5.83, 7.9], [4.24, 4.57, 7.9], [4.4, 7.37, 7.9], [2.57, 4.44, 8.73], [5.13, 5.93, 9.26], [0.75, 7.6, 10.22], [3.31, 5.75, 10.21], [6.2, 4.44, 10.21], [2.57, 7.41, 11.08], [2.57, 4.45, 11.71], [4.17, 7.47, 12.53], [1.72, 8.77, 12.53], [1.82, 6.0, 12.53], [5.14, 5.93, 13.48], [2.57, 7.41, 13.93], [3.54, 5.87, 14.89], [5.99, 4.57, 14.89], [5.88, 7.34, 14.89], [2.57, 4.45, 15.7], [5.14, 5.93, 16.36], [1.82, 5.73, 17.2], [4.39, 7.61, 17.2], [4.05, 4.45, 17.2], [2.57, 7.41, 18.03], [2.57, 4.45, 18.7], [0.97, 7.47, 19.51], [3.42, 8.77, 19.51], [3.32, 6.0, 19.51], [5.14, 5.93, 20.46], [2.57, 7.41, 20.91], [6.73, 5.87, 21.87], [4.28, 4.57, 21.87], [4.39, 7.34, 21.87], [2.56, 4.45, 22.7], [5.13, 5.93, 23.34], [0.76, 7.61, 24.18], [3.3, 5.76, 24.17], [6.2, 4.43, 24.17], [2.57, 7.42, 25.17], [2.57, 4.47, 25.67], [4.22, 7.48, 26.52], [1.68, 8.8, 26.49], [1.78, 5.97, 26.47], [5.14, 5.94, 27.18], [6.39, 1.65, 42.89], [7.86, 3.34, 41.58], [8.59, 1.22, 40.32], [6.39, 1.65, 37.61], [7.85, 3.34, 36.32], [8.59, 1.23, 35.03], [6.38, 1.65, 32.36], [7.85, 3.36, 31.07], [8.55, 1.23, 29.83], [2.72, 0.38, 42.89], [4.19, 2.07, 41.58], [-0.21, 8.85, 40.32], [2.72, 0.38, 37.61], [4.18, 2.07, 36.32], [-0.22, 8.85, 35.03], [2.72, 0.37, 32.36], [4.2, 2.07, 31.1], [-0.22, 8.85, 29.8], [0.52, 6.73, 42.89], [1.99, 8.42, 41.58], [2.72, 6.31, 40.32], [0.52, 6.73, 37.61], [1.98, 8.43, 36.32], [2.72, 6.31, 35.03], [0.51, 6.72, 32.35], [1.97, 8.41, 31.09], [2.73, 6.3, 29.79], [4.19, 8.0, 42.89], [0.52, 0.8, 41.58], [-3.88, 7.58, 40.32], [4.18, 8.0, 37.61], [0.52, 0.8, 36.32], [-3.88, 7.58, 35.03], [4.18, 7.98, 32.38], [0.51, 0.77, 31.08], [-3.9, 7.55, 29.78], [-3.15, 5.46, 42.89], [-1.68, 7.15, 41.58], [-0.94, 5.04, 40.32], [-3.15, 5.46, 37.61], [-1.68, 7.16, 36.32], [-0.95, 5.04, 35.03], [7.11, 5.46, 32.36], [-1.69, 7.16, 31.08], [-0.9, 5.09, 29.8], [-0.21, 2.92, 42.89], [1.26, 4.61, 41.58], [1.99, 2.49, 40.32], [-0.22, 2.92, 37.61], [1.25, 4.62, 36.32], [1.98, 2.5, 35.03], [-0.22, 2.92, 32.4], [1.27, 4.61, 31.09], [2.0, 2.43, 29.82], [3.46, 4.19, 42.89], [4.93, 5.88, 41.58], [5.66, 3.77, 40.32], [3.45, 4.19, 37.61], [4.92, 5.89, 36.32], [5.65, 3.77, 35.03], [3.46, 4.19, 32.38], [4.92, 5.88, 31.11], [5.65, 3.78, 29.78]], "relaxed_positions_A": [[-0.0, 2.96, 7.51], [4.19, 1.39, 7.9], [1.68, 0.12, 7.9], [1.84, 2.93, 7.9], [5.13, 8.89, 8.73], [2.57, 1.48, 9.26], [8.45, 3.15, 10.22], [0.75, 1.3, 10.21], [-1.5, 8.89, 10.21], [-0.0, 2.96, 11.08], [-5.13, 8.89, 11.71], [1.6, 3.02, 12.53], [-0.85, 4.32, 12.53], [-0.75, 1.55, 12.53], [2.57, 1.48, 13.48], [0.0, 2.96, 13.93], [0.97, 1.42, 14.89], [3.42, 0.13, 14.89], [3.32, 2.9, 14.89], [0.0, 0.0, 15.7], [2.57, 1.48, 16.36], [-0.74, 1.29, 17.2], [1.82, 3.16, 17.2], [1.49, 0.0, 17.2], [0.0, 2.96, 18.03], [0.0, 0.0, 18.7], [-1.6, 3.02, 19.51], [0.85, 4.32, 19.51], [0.75, 1.55, 19.51], [2.57, 1.48, 20.46], [0.0, 2.96, 20.91], [4.17, 1.42, 21.87], [1.72, 0.13, 21.87], [1.82, 2.9, 21.87], [0.0, 0.0, 22.68], [2.57, 1.48, 23.32], [-1.82, 3.15, 24.17], [0.75, 1.29, 24.17], [-1.5, 8.89, 24.18], [0.0, 2.96, 25.13], [-5.13, 8.89, 25.66], [1.62, 3.06, 26.46], [-0.89, 4.31, 26.47], [-0.72, 1.52, 26.47], [2.56, 1.5, 26.92], [-2.57, 7.41, 7.51], [1.62, 5.83, 7.9], [-0.89, 4.57, 7.9], [-0.73, 7.37, 7.9], [7.7, 4.44, 8.73], [-0.0, 5.93, 9.26], [5.88, 7.6, 10.22], [-1.82, 5.75, 10.21], [1.07, 4.44, 10.21], [-2.57, 7.41, 11.08], [-2.57, 4.45, 11.71], [-0.97, 7.47, 12.53], [-3.42, 8.77, 12.53], [-3.32, 6.0, 12.53], [0.0, 5.93, 13.48], [-2.57, 7.41, 13.93], [-1.6, 5.87, 14.89], [0.85, 4.57, 14.89], [0.75, 7.34, 14.89], [-2.57, 4.45, 15.7], [0.0, 5.93, 16.36], [-3.31, 5.73, 17.2], [-0.74, 7.61, 17.2], [-1.08, 4.45, 17.2], [-2.57, 7.41, 18.03], [-2.57, 4.45, 18.7], [-4.17, 7.47, 19.51], [-1.72, 8.77, 19.51], [-1.82, 6.0, 19.51], [0.0, 5.93, 20.46], [-2.57, 7.41, 20.91], [1.6, 5.87, 21.87], [-0.85, 4.57, 21.87], [-0.75, 7.34, 21.87], [7.7, 4.45, 22.68], [-0.0, 5.93, 23.32], [-4.38, 7.59, 24.19], [-1.83, 5.75, 24.18], [1.07, 4.45, 24.17], [-2.57, 7.41, 25.16], [7.69, 4.44, 25.66], [-0.95, 7.5, 26.51], [-3.45, 8.78, 26.51], [-3.3, 5.95, 26.53], [-0.02, 5.92, 26.92], [5.13, 2.96, 7.51], [9.32, 1.39, 7.9], [6.81, 0.12, 7.9], [6.97, 2.93, 7.9], [-0.0, 8.89, 8.73], [7.7, 1.48, 9.26], [3.32, 3.15, 10.22], [5.88, 1.3, 10.21], [3.64, 8.89, 10.21], [5.13, 2.96, 11.08], [0.0, 8.89, 11.71], [6.73, 3.02, 12.53], [4.28, 4.32, 12.53], [4.39, 1.55, 12.53], [7.7, 1.48, 13.48], [5.14, 2.96, 13.93], [6.1, 1.42, 14.89], [8.55, 0.13, 14.89], [8.45, 2.9, 14.89], [5.14, 0.0, 15.7], [7.7, 1.48, 16.36], [4.39, 1.29, 17.2], [6.96, 3.16, 17.2], [6.62, 0.0, 17.2], [5.14, 2.96, 18.03], [5.14, 0.0, 18.7], [3.54, 3.02, 19.51], [5.99, 4.32, 19.51], [5.88, 1.55, 19.51], [7.7, 1.48, 20.46], [5.14, 2.96, 20.91], [9.3, 1.42, 21.87], [6.85, 0.13, 21.87], [6.95, 2.9, 21.87], [-0.0, 8.89, 22.68], [7.7, 1.48, 23.32], [3.32, 3.15, 24.18], [5.88, 1.3, 24.19], [3.64, 8.89, 24.19], [5.13, 2.96, 25.16], [5.13, 0.0, 25.67], [6.76, 3.05, 26.51], [4.23, 4.34, 26.53], [4.4, 1.51, 26.51], [7.72, 1.48, 26.91], [2.57, 7.41, 7.51], [6.76, 5.83, 7.9], [4.24, 4.57, 7.9], [4.4, 7.37, 7.9], [2.57, 4.44, 8.73], [5.13, 5.93, 9.26], [0.75, 7.6, 10.22], [3.31, 5.75, 10.21], [6.2, 4.44, 10.21], [2.57, 7.41, 11.08], [2.57, 4.45, 11.71], [4.17, 7.47, 12.53], [1.72, 8.77, 12.53], [1.82, 6.0, 12.53], [5.14, 5.93, 13.48], [2.57, 7.41, 13.93], [3.54, 5.87, 14.89], [5.99, 4.57, 14.89], [5.88, 7.34, 14.89], [2.57, 4.45, 15.7], [5.14, 5.93, 16.36], [1.82, 5.73, 17.2], [4.39, 7.61, 17.2], [4.05, 4.45, 17.2], [2.57, 7.41, 18.03], [2.57, 4.45, 18.7], [0.97, 7.47, 19.51], [3.42, 8.77, 19.51], [3.32, 6.0, 19.51], [5.14, 5.93, 20.46], [2.57, 7.41, 20.91], [6.73, 5.87, 21.87], [4.28, 4.57, 21.87], [4.39, 7.34, 21.87], [2.57, 4.45, 22.68], [5.13, 5.93, 23.32], [0.75, 7.6, 24.18], [3.32, 5.75, 24.19], [6.2, 4.44, 24.19], [2.56, 7.42, 25.16], [2.57, 4.46, 25.66], [4.2, 7.51, 26.53], [1.67, 8.77, 26.51], [1.82, 5.96, 26.51], [5.14, 5.93, 26.97], [6.29, 1.64, 42.78], [7.76, 3.33, 41.47], [8.49, 1.22, 40.2], [6.28, 1.64, 37.5], [7.75, 3.34, 36.21], [8.48, 1.22, 34.92], [6.42, 1.66, 32.28], [7.88, 3.36, 31.01], [8.59, 1.22, 29.75], [2.62, 0.37, 42.78], [4.09, 2.06, 41.47], [-0.31, 8.84, 40.2], [2.61, 0.37, 37.5], [4.08, 2.07, 36.21], [-0.32, 8.84, 34.92], [2.76, 0.39, 32.27], [4.22, 2.08, 31.01], [-0.19, 8.85, 29.7], [0.42, 6.72, 42.78], [1.89, 8.42, 41.47], [2.62, 6.3, 40.2], [0.41, 6.72, 37.5], [1.88, 8.42, 36.21], [2.61, 6.3, 34.92], [0.55, 6.74, 32.27], [2.0, 8.43, 31.02], [2.73, 6.32, 29.69], [4.09, 7.99, 42.78], [0.42, 0.79, 41.47], [-3.98, 7.57, 40.2], [4.08, 7.99, 37.5], [0.41, 0.79, 36.21], [-3.99, 7.57, 34.92], [4.23, 7.99, 32.27], [0.55, 0.79, 31.01], [-3.85, 7.58, 29.69], [-3.25, 5.45, 42.78], [-1.78, 7.15, 41.47], [-1.05, 5.03, 40.2], [-3.26, 5.45, 37.5], [-1.79, 7.15, 36.21], [-1.05, 5.03, 34.92], [7.14, 5.47, 32.26], [-1.66, 7.17, 31.01], [-0.9, 5.06, 29.72], [-0.32, 2.91, 42.78], [1.15, 4.6, 41.47], [1.89, 2.49, 40.2], [-0.32, 2.91, 37.5], [1.15, 4.61, 36.21], [1.88, 2.49, 34.92], [-0.18, 2.93, 32.32], [1.29, 4.62, 31.0], [2.03, 2.46, 29.73], [3.35, 4.18, 42.78], [4.82, 5.87, 41.47], [5.55, 3.76, 40.2], [3.35, 4.18, 37.5], [4.81, 5.88, 36.21], [5.55, 3.76, 34.92], [3.5, 4.21, 32.26], [4.95, 5.89, 30.98], [5.69, 3.74, 29.68]], "largest_force_eV_per_A": 0.019}, "run_times": ["structure search with the learned potential PET-MAD and D3 (243 atoms): 498 s on 16 vCPUs (AMD EPYC).", "r²SCAN+rVV10 potentials and edges of a bulk crystal in our DFT code (30 atoms): 8 s on 16 vCPUs (AMD EPYC).", "HSE06 band edges of a bulk crystal in our DFT code (30 atoms): 26 s on 60 vCPUs (AMD EPYC).", "r²SCAN+rVV10 relaxation of a slab in our DFT code (243 atoms): 9,412 s on 16 vCPUs (Intel Xeon).", "r²SCAN+rVV10 relaxation of a slab in our DFT code, 3 runs (63 to 243 atoms): 70 to 1,388 s each on 16 vCPUs (AMD EPYC, Intel Xeon).", "r²SCAN+rVV10 single point of a slab in our DFT code (243 atoms): 370 s on 60 vCPUs (AMD EPYC).", "r²SCAN+rVV10 single point of a slab in our DFT code, 2 runs (63 to 180 atoms): 120 to 133 s each on 16 vCPUs (AMD EPYC, Intel Xeon)."]}